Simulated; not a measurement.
{"title": "Ordered monolayers of R–PO(OH)₂ (R = 1H,1H,2H,2H-perfluorodecyl) on bare Mo(110)", "method": "Plane-wave PAW DFT in VASP 6.6.1, at 0 K with no vibrations. rev-vdW-DF2 relaxed the structures, and r²SCAN+rVV10, optB88-vdW and BEEF-vdW are single points on those. The three vdW-DFs use VASP's recommended PAW datasets at 500 eV, and r²SCAN+rVV10 harder ones at 600 eV. The single points have real-space projectors, a dipole correction and on a metal a finer mesh of k-points than the relaxations. Smearing is Gaussian, of 0.15 eV on a metal and otherwise 0.03, and energies are extrapolated to none. At each density, rigid molecules with extended chains were packed from random starts, the learned potential PET-MAD-S with D3 relaxed and varied the best of those, and DFT relaxed the lowest few. The free molecule is the lowest of up to four conformers, with its chain extended.", "known_errors": "This kind of calculation missed our marks against measured monolayers, each of which was compared at its measured density, or else at the one with the lowest energy per molecule. For 33 layers the change of work function was off by 0.5 to 0.6 eV (69 to 87%, by the functional), mostly too negative, which is about as poor as guessing one value. Only 8 of those were measured from a clean face, and there rev-vdW-DF2 was off by 0.4 eV (56%). The tilts of 22 were off by 23° (109%), mostly too large. The thicknesses of 13 were off by 18%, and the densities of 18 by 19%, both mostly too small. The energies are unchecked. A second, harder search of 55 random layers found a packing over 0.1 eV lower for 3 of them, by up to 0.3 eV (16%). It moved their changes of work function, which depend strongly on the packing, by about 0.14 eV (12%) on average, and by up to 1.6 eV. Finer k-points moved 16 layers' energies by at most 0.02 eV (0.3% on average). The layer is a perfect crystal with at most three molecules in its cell, on a flat face. So small a cell can space the heads unevenly, which overstates a layer's crowding. A real layer has disordered chains, domains and pinholes, and may rebuild the face, as thiolates do on Cu, Ag and Au by binding adatoms. The search started from the stated form of the head, with acidic protons free to move, so another form may be lower. No barrier to forming the layer, or to its falling apart, was calculated. The energies leave out the entropy that a gas loses on binding, and any solvent, so they don't by themselves say which density forms. ", "face": {"name": "bare Mo(110)", "made": "The slab was cut from the bulk crystal, with 4 atomic layers. The lowest 2 are held at the bulk's places. It keeps the lattice constants of r²SCAN+rVV10, and was relaxed again in each layer's own cell."}, "molecule": {"formula": "C₁₀H₆F₁₇O₃P", "smiles": "OP(=O)(O)CCC(F)(F)C(F)(F)C(F)(F)C(F)(F)C(F)(F)C(F)(F)C(F)(F)C(F)(F)F", "R": "1H,1H,2H,2H-perfluorodecyl"}, "equation": "R–PO(OH)₂ → RPO₃* + H₂", "notation": "* marks what is on the face, and a negative energy is downhill from the clean face and the gas. A tilt is from the face's normal, and the thickness runs from the clean face's highest atom to each molecule's highest, both other than H, and is averaged over the cell's molecules. The change of work function is that of the vacuum level over the face, against that under the slab.", "layers": [{"molecules_per_nm²": 3.58, "area_per_molecule_Å²": 28.0, "molecules_in_the_cell": 1, "k_points": "8×8", "energy_of_the_equation_per_molecule_eV": {"rev-vdW-DF2": -3.97, "r²SCAN+rVV10": -4.31, "optB88-vdW": -4.55, "BEEF-vdW": -3.76}, "energy_per_area_in_rev-vdW-DF2_eV_per_nm²": -14.2, "change_of_work_function_eV": {"rev-vdW-DF2": -0.14, "r²SCAN+rVV10": -0.18, "optB88-vdW": -0.07, "BEEF-vdW": 0.1}, "work_function_of_the_clean_slab_eV": {"rev-vdW-DF2": 4.86, "r²SCAN+rVV10": 4.76, "optB88-vdW": 4.85, "BEEF-vdW": 4.79}, "tilt_of_each_tail_degrees": [13], "thickness_Å": 15.7, "gauche_bonds_within_the_cell's_tails": 1, "each_molecule's_bonds_to_the_face_Å": ["O–Mo 2.17, O–Mo 2.22, O–Mo 2.27, O–Mo 2.28, O–Mo 2.33"], "packings_relaxed_with_the_potential": 80, "DFT's_other_packings_above_it_eV_per_molecule": [0.05, 0.06]}, {"molecules_per_nm²": 2.86, "area_per_molecule_Å²": 34.9, "molecules_in_the_cell": 1, "k_points": "6×8", "energy_of_the_equation_per_molecule_eV": {"rev-vdW-DF2": -3.88, "r²SCAN+rVV10": -4.25, "optB88-vdW": -4.48, "BEEF-vdW": -3.66}, "energy_per_area_in_rev-vdW-DF2_eV_per_nm²": -11.1, "change_of_work_function_eV": {"rev-vdW-DF2": -0.85, "r²SCAN+rVV10": -0.89, "optB88-vdW": -0.81, "BEEF-vdW": -0.68}, "work_function_of_the_clean_slab_eV": {"rev-vdW-DF2": 4.85, "r²SCAN+rVV10": 4.76, "optB88-vdW": 4.84, "BEEF-vdW": 4.79}, "tilt_of_each_tail_degrees": [49], "thickness_Å": 12.8, "gauche_bonds_within_the_cell's_tails": 0, "each_molecule's_bonds_to_the_face_Å": ["O–Mo 2.17, O–Mo 2.19, O–Mo 2.21, O–Mo 2.32, O–Mo 2.35"], "packings_relaxed_with_the_potential": 80, "DFT's_other_packings_above_it_eV_per_molecule": [0.05, 0.06]}, {"molecules_per_nm²": 2.38, "area_per_molecule_Å²": 41.9, "molecules_in_the_cell": 1, "k_points": "8×5", "energy_of_the_equation_per_molecule_eV": {"rev-vdW-DF2": -3.85, "r²SCAN+rVV10": -4.2, "optB88-vdW": -4.37, "BEEF-vdW": -3.66}, "energy_per_area_in_rev-vdW-DF2_eV_per_nm²": -9.2, "change_of_work_function_eV": {"rev-vdW-DF2": -0.5, "r²SCAN+rVV10": -0.55, "optB88-vdW": -0.45, "BEEF-vdW": -0.34}, "work_function_of_the_clean_slab_eV": {"rev-vdW-DF2": 4.84, "r²SCAN+rVV10": 4.76, "optB88-vdW": 4.85, "BEEF-vdW": 4.8}, "tilt_of_each_tail_degrees": [54], "thickness_Å": 12.0, "gauche_bonds_within_the_cell's_tails": 0, "each_molecule's_bonds_to_the_face_Å": ["O–Mo 2.16, O–Mo 2.20, O–Mo 2.21, O–Mo 2.31, O–Mo 2.34"], "packings_relaxed_with_the_potential": 80, "DFT's_other_packings_above_it_eV_per_molecule": [0.11]}], "between_the_densities": {"molecules_per_nm²_with_the_lowest_energy_per_molecule": {"rev-vdW-DF2": 3.58, "r²SCAN+rVV10": 3.58, "optB88-vdW": 3.58, "BEEF-vdW": 3.58}, "one_density_is_within_0.05_eV_of_the_lowest_in_every_method": true, "energy_of_each_added_molecule_eV": {"from 2.38 to 2.86 per nm²": {"rev-vdW-DF2": -4.0, "r²SCAN+rVV10": -4.5, "optB88-vdW": -5.0, "BEEF-vdW": -3.7}, "from 2.86 to 3.58 per nm²": {"rev-vdW-DF2": -4.3, "r²SCAN+rVV10": -4.5, "optB88-vdW": -4.8, "BEEF-vdW": -4.2}}, "note": "An added molecule's energy is a small difference between two layers, which magnifies their errors several times."}, "structure_of_one_layer": {"molecules_per_nm²": 3.58, "cell_Å": [[5.446, 0.0, 0.0], [-1.815, 5.134, 0.0], [0.0, 0.0, 42.0]], "atoms_Å": ["Mo 0.91 1.28 1.00 held", "Mo 1.82 2.57 3.22 held", "Mo 2.73 3.86 5.41", "Mo 0.01 -0.00 7.67", "Mo 0.00 3.85 1.00 held", "Mo 2.72 0.00 3.22 held", "Mo 3.63 1.28 5.48", "Mo -1.00 2.55 7.59", "Mo 3.63 1.28 1.00 held", "Mo -0.91 2.57 3.22 held", "Mo -0.00 3.85 5.48", "Mo 2.72 -0.09 7.60", "Mo 2.72 3.85 1.00 held", "Mo 0.00 0.00 3.22 held", "Mo 0.90 1.28 5.47", "Mo 1.85 2.61 7.63", "O -0.57 1.35 9.41", "P 0.86 1.22 10.09", "O 1.73 2.45 9.79", "O 1.46 -0.10 9.49", "C 0.54 1.00 11.84", "C -0.20 2.22 12.41", "C -0.90 1.88 13.71", "F -0.01 1.35 14.63", "F -1.87 0.91 13.48", "C -1.59 3.10 14.37", "F -0.65 4.10 14.45", "F -2.56 3.50 13.48", "C -2.29 2.92 15.77", "F -2.72 1.63 15.88", "F -3.39 3.74 15.78", "C -1.43 3.30 17.03", "F -1.17 4.64 16.95", "F -0.26 2.61 16.99", "C -2.12 3.01 18.41", "F -2.49 1.70 18.46", "F -3.23 3.80 18.51", "C -1.19 3.30 19.65", "F -0.29 2.28 19.75", "F -0.51 4.47 19.47", "C -1.98 3.41 21.00", "F -2.89 2.39 21.08", "F -2.64 4.60 21.02", "C -1.09 3.34 22.28", "F -1.86 3.63 23.35", "F -0.08 4.24 22.21", "F -0.57 2.11 22.45", "H 1.48 0.81 12.37", "H -0.09 0.10 11.90", "H -0.98 2.57 11.71", "H 0.50 3.05 12.58"]}, "run_times": ["rev-vdW-DF2 relaxation of a molecule in VASP, with the learned potential PET-MAD-S choosing the steps, 3 runs (37 atoms): 749 to 2,086 s each on 32 vCPUs (AMD EPYC).", "single points of a molecule in VASP, in rev-vdW-DF2, optB88-vdW, BEEF-vdW (37 atoms): 1,159 s on 32 vCPUs (AMD EPYC).", "single points of a molecule in VASP, in r²SCAN+rVV10 (37 atoms): 684 s on 32 vCPUs (AMD EPYC).", "rev-vdW-DF2 relaxation of a molecule in VASP, with the learned potential PET-MAD-S choosing the steps (2 atoms): 160 s on 8 vCPUs (AMD EPYC).", "single points of a molecule in VASP, in rev-vdW-DF2, optB88-vdW, BEEF-vdW (2 atoms): 206 s on 8 vCPUs (AMD EPYC).", "single points of a molecule in VASP, in r²SCAN+rVV10 (2 atoms): 183 s on 8 vCPUs (AMD EPYC).", "search over packings with the learned potential PET-MAD-S and D3, 3 runs (51 to 59 atoms): 318 to 507 s each on 16 vCPUs (AMD EPYC, Intel Xeon).", "rev-vdW-DF2 relaxation in VASP, with the learned potential PET-MAD-S choosing the steps, 9 runs (51 to 59 atoms): 1,467 to 3,032 s each on 32 vCPUs (AMD EPYC).", "rev-vdW-DF2 relaxation in VASP, with the learned potential PET-MAD-S choosing the steps, 9 runs (16 to 24 atoms): 1,084 to 2,578 s each on 16 vCPUs (AMD EPYC, Intel Xeon).", "single points in VASP, in rev-vdW-DF2, optB88-vdW, BEEF-vdW, 5 runs (51 to 59 atoms): 2,743 to 3,692 s each on 32 vCPUs (AMD EPYC).", "single points in VASP, in rev-vdW-DF2, optB88-vdW, BEEF-vdW, 5 runs (16 to 24 atoms): 2,645 to 3,120 s each on 16 vCPUs (AMD EPYC, Intel Xeon).", "single points in VASP, in r²SCAN+rVV10, 6 runs (16 to 59 atoms): 3,077 to 6,555 s each on 32 vCPUs (AMD EPYC).", "single points in VASP, in rev-vdW-DF2, with spin, 3 runs (51 to 59 atoms): 1,036 to 1,891 s each on 32 vCPUs (AMD EPYC, Intel Xeon)."]}